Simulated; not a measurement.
{"series": "Ni clusters on monolayer MoS₂", "what_changes": "the number of atoms", "about": "These values are gathered from the members' own records, and the series may have further members that aren't given here. A pair of members is compared in the methods that have both. The methods disagree on it if two put it in opposite orders, each by more than any stated margin, and it's otherwise too close to tell if one is within that margin. Signs are counted likewise. A percentage is null where the mean size is within the margin. Agreement between methods doesn't show that they're right.", "quantities": [{"quantity": "heaped less flat, for the whole cluster (positive if flat is lower), in eV", "methods_and_checks": ["Slab DFT in our DFT code, on the lowest flat and heaped clusters that a search with learned potentials and DFT found. Each semilocal method relaxed those, and any hybrid's or VASP's values are single points. A positive binding is a gain. One that breaks or much stretches a bond of the slab counts as reacted, and is used only where no other was found, or where most clusters react. A cluster is heaped if an atom sits on top of others, or stands over 1.2 Å above one and clearly further from the slab, so an upright one counts. Any other is called flat, and can be tilted, puckered or even three-dimensional. Either may be a saddle. This method missed our own marks against measurements. In r²SCAN+rVV10, dimers' binding on metals had a median error of 47% (0.09 eV; always guessing the measured median gives 34%), too strong in 6 of 14, with the right sign in 10 of 11 changes over 0.1 eV. Lone atoms' binding, nearly all on metals, had a median error of 26% (0.53 eV; always guessing the measured median gives 15%), too strong in 21 of 26, with the right sign in 48 of 62 changes over 0.1 eV. Whether the flat cluster of six is the lower gave the observed wetting in 50 of 59 pairs, and wrongly said 'wets' in 9 and 'does not wet' in 0, while guessing that metals alone are wetted gets 50. No nitride, silica or passivated face was among these. The search can miss a form's lowest cluster, and the slab, its mesh or a sheet's cell can be too small. A search of twice the effort from another seed, on 25 random pairs whose surface mostly stays intact, ended over 0.1 eV lower for 8 of 129 structures and as much higher for 1 (by at most 1.2 eV, or 11% of that one's binding against free atoms). It found 6 forms that the first hadn't, and missed 3. With a denser mesh (and a metal one layer thicker) or a wider sheet, the binding per atom of 12 clusters of four against free atoms moved by at most 0.09 eV (2%). Heaped less flat moved by at most 0.11 eV (10% of its mean size), but for one case whose new search missed the lowest heap, by 2.0 eV."], "members": [{"member": "2 atoms", "note": "Its own record lists doubts.", "r²SCAN+rVV10": 1.69, "PBEsol": 2.49, "rev-vdW-DF2": 1.96, "HSE06+D3(BJ)": 1.16}, {"member": "3 atoms", "note": "Its own record lists doubts.", "r²SCAN+rVV10": 1.13, "PBEsol": 1.67, "rev-vdW-DF2": 1.27}, {"member": "4 atoms", "note": "Its own record lists doubts.", "r²SCAN+rVV10": 0.54, "PBEsol": 0.71, "rev-vdW-DF2": 0.45, "HSE06+D3(BJ)": 0.07}, {"member": "5 atoms", "note": "Its own record lists doubts.", "r²SCAN+rVV10": 0.67, "PBEsol": 0.84, "rev-vdW-DF2": 0.56}, {"member": "6 atoms", "note": "Its own record lists doubts.", "r²SCAN+rVV10": 0.64, "PBEsol": 0.76, "rev-vdW-DF2": 0.49, "HSE06+D3(BJ)": 0.2}], "agreement": {"margin": 0.05, "all methods": {"on_each_member's_sign": {"agree": 5, "disagree": 0}, "on_each_pair's_order": {"agree": 8, "disagree": 0, "too_close_to_tell": 2}}, "PBEsol against r²SCAN+rVV10": {"on_each_member's_sign": {"agree": 5, "disagree": 0}, "on_each_pair's_order": {"agree": 8, "disagree": 0, "too_close_to_tell": 2}, "mean_difference": 0.36, "mean_absolute_difference_as_percent_of_the_mean_size": 38.5, "mean_absolute_difference_in_changes_between_members_as_percent_of_their_mean_size": 62.0}, "rev-vdW-DF2 against r²SCAN+rVV10": {"on_each_member's_sign": {"agree": 5, "disagree": 0}, "on_each_pair's_order": {"agree": 8, "disagree": 0, "too_close_to_tell": 2}, "mean_difference": 0.012, "mean_absolute_difference_as_percent_of_the_mean_size": 16.3, "mean_absolute_difference_in_changes_between_members_as_percent_of_their_mean_size": 39.1}, "HSE06+D3(BJ) against r²SCAN+rVV10": {"on_each_member's_sign": {"agree": 3, "disagree": 0}, "on_each_pair's_order": {"agree": 3, "disagree": 0}, "mean_difference": -0.48, "mean_absolute_difference_as_percent_of_the_mean_size": 50.2, "mean_absolute_difference_in_changes_between_members_as_percent_of_their_mean_size": 7.8}}}, {"quantity": "binding of the last atom, against a lone adatom, in eV", "methods_and_checks": ["Slab DFT in our DFT code, on the lowest flat and heaped clusters that a search with learned potentials and DFT found. Each semilocal method relaxed those, and any hybrid's or VASP's values are single points. A positive binding is a gain. One that breaks or much stretches a bond of the slab counts as reacted, and is used only where no other was found, or where most clusters react. A cluster is heaped if an atom sits on top of others, or stands over 1.2 Å above one and clearly further from the slab, so an upright one counts. Any other is called flat, and can be tilted, puckered or even three-dimensional. Either may be a saddle. This method missed our own marks against measurements. In r²SCAN+rVV10, dimers' binding on metals had a median error of 47% (0.09 eV; always guessing the measured median gives 34%), too strong in 6 of 14, with the right sign in 10 of 11 changes over 0.1 eV. Lone atoms' binding, nearly all on metals, had a median error of 26% (0.53 eV; always guessing the measured median gives 15%), too strong in 21 of 26, with the right sign in 48 of 62 changes over 0.1 eV. Whether the flat cluster of six is the lower gave the observed wetting in 50 of 59 pairs, and wrongly said 'wets' in 9 and 'does not wet' in 0, while guessing that metals alone are wetted gets 50. No nitride, silica or passivated face was among these. The search can miss a form's lowest cluster, and the slab, its mesh or a sheet's cell can be too small. A search of twice the effort from another seed, on 25 random pairs whose surface mostly stays intact, ended over 0.1 eV lower for 8 of 129 structures and as much higher for 1 (by at most 1.2 eV, or 11% of that one's binding against free atoms). It found 6 forms that the first hadn't, and missed 3. With a denser mesh (and a metal one layer thicker) or a wider sheet, the binding per atom of 12 clusters of four against free atoms moved by at most 0.09 eV (2%). Heaped less flat moved by at most 0.11 eV (10% of its mean size), but for one case whose new search missed the lowest heap, by 2.0 eV."], "members": [{"member": "2 atoms", "note": "Its own record lists doubts.", "r²SCAN+rVV10": 0.06, "PBEsol": 0.08, "rev-vdW-DF2": 0.07, "HSE06+D3(BJ)": 0.04}, {"member": "3 atoms", "note": "Its own record lists doubts.", "r²SCAN+rVV10": 0.2, "PBEsol": 0.23, "rev-vdW-DF2": 0.19}, {"member": "4 atoms", "note": "Its own record lists doubts.", "r²SCAN+rVV10": 0.13, "PBEsol": 0.15, "rev-vdW-DF2": 0.13}, {"member": "5 atoms", "note": "Its own record lists doubts.", "r²SCAN+rVV10": 0.22, "PBEsol": 0.24, "rev-vdW-DF2": 0.21}, {"member": "6 atoms", "note": "Its own record lists doubts.", "r²SCAN+rVV10": 0.22, "PBEsol": 0.24, "rev-vdW-DF2": 0.21}], "agreement": {"margin": 0.05, "all methods": {"on_each_member's_sign": {"agree": 4, "disagree": 0, "too_close_to_tell": 1}, "on_each_pair's_order": {"agree": 7, "disagree": 0, "too_close_to_tell": 3}}, "PBEsol against r²SCAN+rVV10": {"on_each_member's_sign": {"agree": 5, "disagree": 0}, "on_each_pair's_order": {"agree": 7, "disagree": 0, "too_close_to_tell": 3}, "mean_difference": 0.022, "mean_absolute_difference_as_percent_of_the_mean_size": 13.3, "mean_absolute_difference_in_changes_between_members_as_percent_of_their_mean_size": 4.9}, "rev-vdW-DF2 against r²SCAN+rVV10": {"on_each_member's_sign": {"agree": 5, "disagree": 0}, "on_each_pair's_order": {"agree": 7, "disagree": 0, "too_close_to_tell": 3}, "mean_difference": -0.004, "mean_absolute_difference_as_percent_of_the_mean_size": 4.8, "mean_absolute_difference_in_changes_between_members_as_percent_of_their_mean_size": 12.2}}}, {"quantity": "energy per atom over the bulk metal, in eV", "methods_and_checks": ["Slab DFT in our DFT code, on the lowest flat and heaped clusters that a search with learned potentials and DFT found. Each semilocal method relaxed those, and any hybrid's or VASP's values are single points. A positive binding is a gain. One that breaks or much stretches a bond of the slab counts as reacted, and is used only where no other was found, or where most clusters react. A cluster is heaped if an atom sits on top of others, or stands over 1.2 Å above one and clearly further from the slab, so an upright one counts. Any other is called flat, and can be tilted, puckered or even three-dimensional. Either may be a saddle. This method missed our own marks against measurements. In r²SCAN+rVV10, dimers' binding on metals had a median error of 47% (0.09 eV; always guessing the measured median gives 34%), too strong in 6 of 14, with the right sign in 10 of 11 changes over 0.1 eV. Lone atoms' binding, nearly all on metals, had a median error of 26% (0.53 eV; always guessing the measured median gives 15%), too strong in 21 of 26, with the right sign in 48 of 62 changes over 0.1 eV. Whether the flat cluster of six is the lower gave the observed wetting in 50 of 59 pairs, and wrongly said 'wets' in 9 and 'does not wet' in 0, while guessing that metals alone are wetted gets 50. No nitride, silica or passivated face was among these. The search can miss a form's lowest cluster, and the slab, its mesh or a sheet's cell can be too small. A search of twice the effort from another seed, on 25 random pairs whose surface mostly stays intact, ended over 0.1 eV lower for 8 of 129 structures and as much higher for 1 (by at most 1.2 eV, or 11% of that one's binding against free atoms). It found 6 forms that the first hadn't, and missed 3. With a denser mesh (and a metal one layer thicker) or a wider sheet, the binding per atom of 12 clusters of four against free atoms moved by at most 0.09 eV (2%). Heaped less flat moved by at most 0.11 eV (10% of its mean size), but for one case whose new search missed the lowest heap, by 2.0 eV."], "members": [{"member": "2 atoms", "note": "Its own record lists doubts.", "r²SCAN+rVV10": 1.55, "PBEsol": 1.38, "rev-vdW-DF2": 1.42}, {"member": "3 atoms", "note": "Its own record lists doubts.", "r²SCAN+rVV10": 1.49, "PBEsol": 1.32, "rev-vdW-DF2": 1.37}, {"member": "4 atoms", "note": "Its own record lists doubts.", "r²SCAN+rVV10": 1.48, "PBEsol": 1.3, "rev-vdW-DF2": 1.36}, {"member": "5 atoms", "note": "Its own record lists doubts.", "r²SCAN+rVV10": 1.45, "PBEsol": 1.28, "rev-vdW-DF2": 1.33}, {"member": "6 atoms", "note": "Its own record lists doubts.", "r²SCAN+rVV10": 1.44, "PBEsol": 1.26, "rev-vdW-DF2": 1.32}], "agreement": {"margin": 0.04, "all methods": {"on_each_member's_sign": {"agree": 5, "disagree": 0}, "on_each_pair's_order": {"agree": 5, "disagree": 0, "too_close_to_tell": 5}}, "PBEsol against r²SCAN+rVV10": {"on_each_member's_sign": {"agree": 5, "disagree": 0}, "on_each_pair's_order": {"agree": 5, "disagree": 0, "too_close_to_tell": 5}, "mean_difference": -0.174, "mean_absolute_difference_as_percent_of_the_mean_size": 11.7, "mean_absolute_difference_in_changes_between_members_as_percent_of_their_mean_size": 11.5}, "rev-vdW-DF2 against r²SCAN+rVV10": {"on_each_member's_sign": {"agree": 5, "disagree": 0}, "on_each_pair's_order": {"agree": 5, "disagree": 0, "too_close_to_tell": 5}, "mean_difference": -0.122, "mean_absolute_difference_as_percent_of_the_mean_size": 8.2, "mean_absolute_difference_in_changes_between_members_as_percent_of_their_mean_size": 7.7}}}]}